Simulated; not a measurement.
{"subject": "Diffusion of C along the coincidence interface of Mo(110) with TiN(001)", "series": ["Solutes and the host's own atoms diffusing along the coincidence interface of Mo(110) with TiN(001), in which the moving element changes", "Diffusion of C along interfaces of Mo (bcc), in which the liner or cap changes"], "method": "Plane-wave PAW r²SCAN, at a cutoff of 510 eV, with no spin–orbit coupling, zero-point energy, tunnelling or entropy. The periodic cell has 150 sites and one defect, 8.2 Å from its images. Its size is fixed, as are the atoms at its second interface, 13.4 Å away through the Mo and 8.8 Å on the other side. The perfect crystal's cell has 128 sites, and meshes that are about as dense. A learned potential proposed the defect's forms and the hops between them, some of several atoms at once, from 4.5 Å into the Mo, where heights are negative, to 1.0 Å beyond the interface. The guest wasn't tried on the sites of the TiN or inside that, where it may lie lower. An optimiser of ours then relaxed on r²SCAN's forces the forms that might be lowest, and the forms and saddles of the lowest routes, aiming at 0.03 eV/Å, on 5 k-points and with a Gaussian smearing of 0.25 eV. Those runs had no spin. Hops in which atoms pass from site to site in a ring round the cell were left out. Each relaxed hop was traced from end to end, in steps that move no atom by more than about 1 Å, so a short one may have no points but its ends and its top. No frequencies were calculated. Each energy is a single point on 30 k-points, with a search for lower electronic states, extrapolated from a smearing of 0.15 eV. There the program solves a few k-points and interpolates to the rest, and the search's trials take a coarser mesh. The other methods are such single points on r²SCAN's deciding structures, on 30 k-points, scaled to their own volume of Mo: PBEsol (480 eV, lengths × 0.9932) and RPBE (480 eV, lengths × 1.008). Lengths, charges and moments are r²SCAN's. A route is a chain of hops that carries C on without end, at least partly along the named direction, and its migration barrier is its highest point over that defect's lowest form. Each activation energy counts from the lowest state in its own cell, so where the interface binds the mover it can have a higher one than the crystal and still carry more. An activation energy adds the cost of forming that defect from the lowest state of C in the same cell, with the host's atoms taken from or given to the perfect crystal. C was made to travel only as an interstitial.", "known_errors": "In random cases without a gap, a second search, twice as hard and on another potential, changed the easiest direction's value by 0.03 eV on average (2% of the mean value), and by over 0.1 eV in 4 of 32, and the other direction's by 0.02 eV on average (1% of the mean value), and by over 0.1 eV in 3 of 32. In tests, mostly of metals' grain boundaries, a new search in a cell of about twice the area changed the easiest direction's value by 0.15 eV on average (8% of the mean value), and by over 0.1 eV in 7 of 12, and the other direction's by 0.13 eV on average (6% of the mean value), and by over 0.1 eV in 3 of 11. One ordered boundary or interface at 0 K isn't a real one, which is more disordered and has many routes.", "lab_check": "This sort missed its lab check, of activation energies along wires' interfaces. Differences between liners or caps were off by 0.39 eV, or 128% of their measured size. Real liners and caps are often amorphous, and ours are crystals.", "clean_interface": {"method": "r²SCAN", "surface_cells_of_wire_and_partner": [12, 10], "angle_between_their_shortest_lattice_vectors_deg": 26.2, "wire_strain_percent": 0, "partner_principal_strains_percent": [-1.9, -4.1], "wire_thickness_A": 13.4, "partner_thickness_A": 8.8, "wire_atoms_in_a_full_layer": 12, "wire_atoms_added_at_the_interface": -2, "wires_outer_layers": [{"atoms": 10, "spacing_from_the_partners_first_layer_A": 2.15}], "pairs_across_the_interface": {"Mo-N": {"shortest_A": 2.19, "within_2.7_A": {"pairs_per_nm2": 11.9, "mean_A": 2.21}}, "Mo-Ti": {"shortest_A": 2.7, "within_3.77_A": {"pairs_per_nm2": 47.5, "mean_A": 2.96}}}, "work_of_parting_one_layer_within_the_wire_J_m2": 5.0, "found_by": "learned potentials' searches over translations and the number of the wire's atoms, with the lowest forms relaxed in r²SCAN. The orientation and termination were chosen, and the interface was kept sharp."}, "in_the_perfect_crystal": [{"defect": "C on a site", "searched": {"PET-MAD": {"starts": 5, "forms": 1}, "r²SCAN": {"forms": 1}}, "forms": [{"form": "A", "C": {"neighbours_A": {"Mo": [2.12, 2.12, 2.12, 2.12, 2.12]}, "next_atom_beyond_those_A": 3.42, "Voronoi_volume_A3": 13.0, "from_the_nearest_Mo_site_A": 1.31, "Bader_charge_e": -1.35}, "over_the_lowest_form_eV": {"r²SCAN": 0.0}}], "lowest_form_over_the_lowest_state_of_C_here_eV": {"r²SCAN": 1.39, "PBEsol": 1.29, "RPBE": 1.24}}, {"defect": "C as an interstitial", "searched": {"PET-MAD": {"starts": 18, "forms": 1, "paths": 9}, "r²SCAN": {"forms": 1, "paths": 1}}, "forms": [{"form": "A", "C": {"neighbours_A": {"Mo": [1.94, 1.94, 2.18, 2.18, 2.18, 2.18]}, "next_atom_beyond_those_A": 3.54, "Voronoi_volume_A3": 9.2, "Bader_charge_e": -1.55}, "over_the_lowest_form_eV": {"r²SCAN": 0.0}}], "lowest_form_over_the_lowest_state_of_C_here_eV": {"r²SCAN": 0.0, "PBEsol": 0.0, "RPBE": 0.0}, "main_hops": [{"hop": 1, "between_forms": ["A", "A"], "atoms_that_move_A": [["C", 1.58]], "C_at_the_top": {"neighbours_A": {"Mo": [1.98, 1.99, 1.99, 1.99]}, "next_atom_beyond_those_A": 2.82, "Voronoi_volume_A3": 10.2, "Bader_charge_e": -1.39}, "top_over_its_two_ends_eV": {"r²SCAN": [1.32, 1.32]}, "top_over_the_lowest_form_eV": {"r²SCAN": 1.32}}], "lowest_route_in_any_direction": {"hops_in_a_repeat": 2, "repeat_A": 3.15, "highest_hop": 1, "migration_barrier_eV": {"r²SCAN": 1.32, "PBEsol": 1.33, "RPBE": 1.24}}}], "at_the_interface": [{"defect": "C on a site", "searched": {"PET-MAD": {"starts": 27, "forms": 12}, "r²SCAN": {"forms": 1}}, "forms": [{"form": "A", "C": {"height_A": -1.49, "neighbours_A": {"Mo": [2.16, 2.18, 2.26, 2.32, 2.37, 2.48], "Ti": [2.27]}, "next_atom_beyond_those_A": 3.29, "Voronoi_volume_A3": 11.9, "from_the_nearest_Mo_site_A": 1.53, "Bader_charge_e": -1.52}, "over_the_lowest_form_eV": {"r²SCAN": 0.0}}], "lowest_form_over_the_lowest_state_of_C_here_eV": {"r²SCAN": 1.62, "PBEsol": 1.86, "RPBE": 1.45}}, {"defect": "C as an interstitial", "searched": {"PET-MAD": {"starts": 192, "forms": 44, "paths": 317}, "r²SCAN": {"forms": 8, "paths": 7, "further_tops_looked_at": 4}}, "forms": [{"form": "A", "C": {"height_A": -1.37, "neighbours_A": {"Mo": [2.09, 2.09, 2.35, 2.36, 2.41, 2.41], "Ti": [2.19]}, "next_atom_beyond_those_A": 3.18, "Voronoi_volume_A3": 10.6, "Bader_charge_e": -1.59}, "over_the_lowest_form_eV": {"r²SCAN": 0.0}}, {"form": "B", "C": {"height_A": -1.58, "neighbours_A": {"Mo": [2.23, 2.23, 2.32, 2.32, 2.33, 2.33], "Ti": [2.35]}, "next_atom_beyond_those_A": 2.8, "Voronoi_volume_A3": 10.6, "Bader_charge_e": -1.56}, "over_the_lowest_form_eV": {"r²SCAN": 0.01}}, {"form": "C", "C": {"height_A": -1.55, "neighbours_A": {"Mo": [2.16, 2.22, 2.24, 2.3, 2.39, 2.47, 2.49], "Ti": [2.36]}, "next_atom_beyond_those_A": 3.25, "Voronoi_volume_A3": 10.5, "Bader_charge_e": -1.57}, "over_the_lowest_form_eV": {"r²SCAN": 0.08}}, {"form": "D", "C": {"height_A": -1.38, "neighbours_A": {"Mo": [2.07, 2.14, 2.23, 2.31, 2.37, 2.46], "Ti": [2.27]}, "next_atom_beyond_those_A": 2.93, "Voronoi_volume_A3": 10.3, "Bader_charge_e": -1.57}, "over_the_lowest_form_eV": {"r²SCAN": 0.42}}], "lowest_form_over_the_lowest_state_of_C_here_eV": {"r²SCAN": 0.0, "PBEsol": 0.0, "RPBE": 0.0}, "main_hops": [{"hop": 1, "between_forms": ["B", "C"], "atoms_that_move_A": [["C", 2.98]], "C_at_the_top": {"height_A": -1.14, "neighbours_A": {"Mo": [1.98, 1.98, 2.1], "Ti": [2.27]}, "next_atom_beyond_those_A": 2.5, "Voronoi_volume_A3": 12.0, "Bader_charge_e": -1.34}, "top_over_its_two_ends_eV": {"r²SCAN": [1.49, 1.42]}, "top_over_the_lowest_form_eV": {"r²SCAN": 1.5}}, {"hop": 2, "between_forms": ["C", "D"], "atoms_that_move_A": [["C", 2.86]], "C_at_the_top": {"height_A": -1.16, "neighbours_A": {"Mo": [1.97, 1.98, 2.11], "Ti": [2.25]}, "next_atom_beyond_those_A": 2.55, "Voronoi_volume_A3": 12.0, "Bader_charge_e": -1.33}, "top_over_its_two_ends_eV": {"r²SCAN": [2.14, 1.79]}, "top_over_the_lowest_form_eV": {"r²SCAN": 2.21}}, {"hop": 3, "between_forms": ["A", "C"], "atoms_that_move_A": [["C", 2.92]], "C_at_the_top": {"height_A": -1.17, "neighbours_A": {"Mo": [1.94, 1.95, 2.13]}, "next_atom_beyond_those_A": 2.35, "Voronoi_volume_A3": 11.9, "Bader_charge_e": -1.34}, "top_over_its_two_ends_eV": {"r²SCAN": [2.28, 2.21]}, "top_over_the_lowest_form_eV": {"r²SCAN": 2.28}}, {"hop": 4, "between_forms": ["D", "D"], "atoms_that_move_A": [["C", 2.68]], "C_at_the_top": {"height_A": -2.18, "neighbours_A": {"Mo": [1.99, 1.99, 2.02, 2.02]}, "next_atom_beyond_those_A": 2.68, "Voronoi_volume_A3": 10.6, "Bader_charge_e": -1.36}, "top_over_its_two_ends_eV": {"r²SCAN": [1.9, 1.9]}, "top_over_the_lowest_form_eV": {"r²SCAN": 2.32}}], "lowest_route_along_[-111]": {"hops_in_a_repeat": 4, "repeat_A": {"[-111]": 8.19, "[1-12]": 0.0}, "highest_hop": 3, "migration_barrier_eV": {"r²SCAN": 2.28, "PBEsol": 2.35, "RPBE": 2.1}}, "lowest_route_along_[1-12]": {"hops_in_a_repeat": 5, "repeat_A": {"[-111]": 10.01, "[1-12]": 10.29}, "highest_hop": 4, "migration_barrier_eV": {"r²SCAN": 2.32, "PBEsol": 2.35, "RPBE": 2.1}}}], "result": {"in the perfect crystal": {"carried_in_r²SCAN_by": "C as an interstitial", "activation_energy_eV": {"r²SCAN": 1.32, "PBEsol": 1.33, "RPBE": 1.24}}, "along [-111]": {"carried_in_r²SCAN_by": "C as an interstitial", "activation_energy_eV": {"r²SCAN": 2.28, "PBEsol": 2.35, "RPBE": 2.1}}, "along [1-12]": {"carried_in_r²SCAN_by": "C as an interstitial", "activation_energy_eV": {"r²SCAN": 2.32, "PBEsol": 2.35, "RPBE": 2.1}}, "segregation_energy_eV_negative_if_bound": {"r²SCAN": -2.68, "PBEsol": -2.74, "RPBE": -2.4}, "easiest_top_over_the_lowest_state_in_the_perfect_crystal_eV": {"r²SCAN": -0.39, "PBEsol": -0.39, "RPBE": -0.3}, "easiest_direction_less_the_perfect_crystal_eV": {"r²SCAN": 0.96, "PBEsol": 1.01, "RPBE": 0.86}, "agreement": "The methods agree on the sign. In r²SCAN, PBEsol and RPBE the activation energy is higher along the interface. They span 0.15 eV, or 15% of the largest.", "with_the_segregation_energy_counted": {"about": "That difference plus the segregation energy is the change in the activation energy of the flux of C, while it's dilute and in equilibrium with the perfect crystal. A strongly bound one soon fills its sites, and then gains less.", "easiest_direction_less_the_perfect_crystal_eV": {"r²SCAN": -1.71, "PBEsol": -1.73, "RPBE": -1.54}, "agreement": "The methods agree on the sign. In r²SCAN, PBEsol and RPBE that flux has a lower activation energy along the interface. They span 0.19 eV, or 11% of the largest."}, "log10_rates": {"about": "The common logarithm of (kT/h) exp(−E/kT), per second, with that activation energy as E. The prefactor is assumed, and entropies and correlation are left out, so it may be off by a few powers of ten.", "at_100_C": {"easiest direction": {"r²SCAN": -17.9, "PBEsol": -18.8, "RPBE": -15.5, "spread": 3.3}, "perfect crystal": {"r²SCAN": -4.9, "PBEsol": -5.1, "RPBE": -3.9, "spread": 1.2}}, "at_400_C": {"easiest direction": {"r²SCAN": -3.9, "PBEsol": -4.4, "RPBE": -2.6, "spread": 1.8}, "perfect crystal": {"r²SCAN": 3.3, "PBEsol": 3.2, "RPBE": 3.9, "spread": 0.7}}}}, "structures": {"of": "C as an interstitial, at the interface, relaxed in r²SCAN", "cell_A": [[8.1857, 0.0, 0.0], [1.819, 10.29, 0.0], [0.0, 0.0, 22.2019]], "interface_at_z_A": 11.1, "symbols": "Mo Mo Mo Mo Mo Mo Mo Mo Mo Mo Mo Mo Ti N Ti N Ti N Ti N Ti N Ti N Ti N Ti N Ti N Ti N Mo Mo Mo Mo Mo Mo Mo Mo Mo Mo Mo Mo Mo Mo Mo Mo Mo Mo Mo Mo Mo Mo Mo Mo Mo Mo Mo Mo Mo Mo Mo Mo Mo Mo Mo Mo Mo Mo Mo Mo Mo Mo Mo Mo Mo Mo Mo Mo Mo Mo Mo Mo Mo Mo Mo Mo Mo Mo Ti N Ti N Ti N Ti N Ti N Ti N Ti N Ti N Ti N Ti N Ti N Ti N Ti N Ti N Ti N Ti N Ti N Ti N Ti N Ti N Ti N Ti N Ti N Ti N Ti N Ti N Ti N Ti N Ti N Ti N C", "lowest_form_A": [[7.68, 1.22, 21.23], [2.3, 1.41, 21.02], [1.3, 3.85, 21.28], [8.7, 6.45, 21.28], [5.03, 1.29, 21.18], [4.08, 3.93, 20.91], [3.11, 6.45, 21.2], [2.32, 9.08, 21.23], [6.89, 3.86, 21.2], [5.91, 6.38, 20.91], [4.97, 9.02, 21.18], [7.7, 8.9, 21.02], [1.99, 4.15, 18.68], [8.09, 4.12, 18.71], [8.17, 2.11, 18.73], [6.09, 2.06, 18.51], [6.17, 0.06, 18.63], [4.09, 0.01, 18.45], [1.83, 8.19, 18.73], [7.98, 8.29, 18.67], [8.01, 6.15, 18.68], [5.99, 6.21, 18.71], [6.02, 4.1, 18.63], [4.01, 4.09, 18.71], [4.03, 2.01, 18.58], [2.02, 2.01, 18.67], [3.83, 10.24, 18.63], [8.18, 0.01, 18.63], [5.96, 8.29, 18.58], [3.91, 8.24, 18.51], [3.98, 6.2, 18.63], [1.91, 6.19, 18.71], [8.63, 10.26, 1.16], [1.37, 0.05, 1.16], [0.46, 2.55, 1.17], [7.7, 5.16, 1.15], [4.09, 0.01, 1.07], [3.18, 2.61, 1.11], [2.3, 5.15, 1.15], [9.54, 7.75, 1.17], [5.88, 2.58, 1.1], [5.0, 5.15, 1.1], [4.12, 7.72, 1.1], [6.82, 7.7, 1.11], [7.71, 9.02, 3.35], [2.28, 9.01, 3.37], [7.72, 1.3, 3.37], [6.81, 3.87, 3.36], [5.0, 9.01, 3.36], [2.29, 1.29, 3.35], [1.36, 3.86, 3.36], [8.64, 6.44, 3.36], [4.99, 1.3, 3.36], [4.1, 3.87, 3.35], [3.19, 6.44, 3.36], [5.9, 6.44, 3.36], [6.81, 7.71, 5.59], [9.53, 7.73, 5.56], [6.81, 0.0, 5.58], [5.91, 2.58, 5.58], [4.09, 7.72, 5.58], [1.37, 0.01, 5.58], [0.46, 2.58, 5.56], [7.72, 5.15, 5.58], [4.09, 0.01, 5.55], [3.18, 2.59, 5.59], [2.27, 5.16, 5.58], [5.0, 5.15, 5.6], [5.91, 6.39, 7.83], [8.67, 6.49, 7.82], [7.68, 8.98, 7.76], [5.0, 1.36, 7.84], [3.11, 6.43, 7.77], [2.29, 9.06, 7.79], [7.7, 1.25, 7.79], [6.89, 3.88, 7.77], [4.99, 8.95, 7.84], [2.31, 1.32, 7.76], [1.33, 3.82, 7.81], [4.09, 3.92, 7.83], [5.74, 4.03, 10.09], [7.82, 5.76, 10.1], [6.28, 8.2, 10.05], [2.18, 4.53, 10.1], [1.63, 7.9, 9.98], [6.12, 0.17, 10.0], [4.26, 6.27, 10.09], [3.88, 10.14, 10.0], [8.37, 2.4, 9.98], [3.73, 2.1, 10.06], [8.1, 4.1, 12.19], [6.04, 4.09, 12.25], [6.08, 2.06, 12.15], [4.02, 2.06, 12.22], [4.09, 0.0, 12.1], [2.03, 0.0, 12.18], [8.0, 8.21, 12.15], [5.98, 8.24, 12.22], [6.01, 6.16, 12.22], [3.96, 6.21, 12.25], [3.99, 4.14, 12.22], [1.96, 4.15, 12.27], [2.0, 2.09, 12.15], [8.15, 2.06, 12.17], [8.18, 0.0, 11.92], [6.15, 0.0, 12.18], [3.92, 8.24, 12.14], [1.85, 8.25, 12.17], [1.9, 6.2, 12.19], [8.04, 6.15, 12.27], [6.04, 4.11, 14.35], [4.0, 4.12, 14.36], [4.04, 2.05, 14.31], [2.0, 2.06, 14.32], [2.03, 0.0, 14.29], [8.18, 0.0, 14.28], [5.96, 8.25, 14.31], [3.91, 8.24, 14.29], [3.96, 6.2, 14.35], [1.91, 6.18, 14.35], [1.96, 4.13, 14.36], [8.09, 4.12, 14.35], [8.15, 2.05, 14.3], [6.09, 2.06, 14.29], [6.15, 0.01, 14.29], [4.09, 0.0, 14.26], [1.85, 8.25, 14.3], [8.0, 8.24, 14.32], [8.04, 6.17, 14.36], [6.0, 6.18, 14.36], [3.99, 4.12, 16.53], [1.95, 4.12, 16.53], [1.99, 2.05, 16.5], [8.14, 2.06, 16.48], [8.18, 0.01, 16.5], [6.14, 0.0, 16.45], [3.9, 8.25, 16.45], [1.86, 8.24, 16.48], [1.9, 6.19, 16.51], [8.05, 6.18, 16.53], [8.1, 4.11, 16.51], [6.05, 4.12, 16.5], [6.1, 2.05, 16.45], [4.04, 2.06, 16.46], [4.09, 0.01, 16.44], [2.04, 0.01, 16.45], [8.01, 8.25, 16.5], [5.96, 8.24, 16.45], [6.01, 6.19, 16.53], [3.95, 6.18, 16.5], [0.0, 0.01, 9.74]], "top_of_the_easiest_route_A": [[7.68, 1.22, 21.23], [2.3, 1.41, 21.02], [1.3, 3.85, 21.28], [8.7, 6.45, 21.28], [5.03, 1.29, 21.18], [4.08, 3.93, 20.91], [3.11, 6.45, 21.2], [2.32, 9.08, 21.23], [6.89, 3.86, 21.2], [5.91, 6.38, 20.91], [4.97, 9.02, 21.18], [7.7, 8.9, 21.02], [1.99, 4.15, 18.68], [8.09, 4.12, 18.71], [8.17, 2.11, 18.73], [6.09, 2.06, 18.51], [6.17, 0.06, 18.63], [4.09, 0.01, 18.45], [1.83, 8.19, 18.73], [7.98, 8.29, 18.67], [8.01, 6.15, 18.68], [5.99, 6.21, 18.71], [6.02, 4.1, 18.63], [4.01, 4.09, 18.71], [4.03, 2.01, 18.58], [2.02, 2.01, 18.67], [3.83, 10.24, 18.63], [8.18, 0.01, 18.63], [5.96, 8.29, 18.58], [3.91, 8.24, 18.51], [3.98, 6.2, 18.63], [1.91, 6.19, 18.71], [8.62, 10.26, 1.16], [1.36, 0.05, 1.16], [0.44, 2.56, 1.17], [7.68, 5.17, 1.15], [4.08, 0.01, 1.06], [3.17, 2.61, 1.11], [2.29, 5.16, 1.15], [9.53, 7.76, 1.17], [5.87, 2.59, 1.09], [4.99, 5.16, 1.09], [4.11, 7.73, 1.1], [6.81, 7.71, 1.11], [7.69, 9.03, 3.35], [2.26, 9.03, 3.37], [7.7, 1.3, 3.36], [6.79, 3.88, 3.35], [4.98, 9.02, 3.35], [2.27, 1.3, 3.34], [1.34, 3.88, 3.35], [8.62, 6.46, 3.36], [4.97, 1.31, 3.35], [4.08, 3.88, 3.34], [3.17, 6.45, 3.36], [5.88, 6.46, 3.35], [6.79, 7.73, 5.58], [9.52, 7.75, 5.57], [6.79, 0.02, 5.59], [5.87, 2.59, 5.55], [4.06, 7.74, 5.58], [1.34, 0.04, 5.57], [0.42, 2.6, 5.55], [7.69, 5.17, 5.56], [4.06, 0.02, 5.56], [3.15, 2.62, 5.58], [2.25, 5.18, 5.57], [4.97, 5.17, 5.58], [5.87, 6.41, 7.81], [8.61, 6.49, 7.77], [7.69, 9.01, 7.8], [4.93, 1.33, 7.83], [3.08, 6.45, 7.79], [2.27, 9.1, 7.87], [7.66, 1.31, 7.78], [6.84, 3.88, 7.73], [4.99, 8.95, 7.78], [2.25, 1.41, 7.73], [1.28, 3.89, 7.78], [4.06, 3.93, 7.82], [5.8, 3.97, 10.11], [7.76, 5.67, 10.07], [6.28, 8.17, 10.03], [2.18, 4.44, 10.09], [1.47, 7.67, 10.02], [6.2, 0.27, 9.95], [4.31, 6.18, 10.08], [4.24, 10.4, 9.98], [8.3, 2.43, 9.99], [3.95, 2.19, 10.16], [8.12, 4.09, 12.21], [6.06, 4.08, 12.28], [6.15, 2.03, 12.18], [4.08, 2.06, 12.26], [4.15, -0.02, 12.13], [2.09, 0.01, 12.19], [8.02, 8.21, 12.15], [5.98, 8.23, 12.2], [6.02, 6.16, 12.22], [3.98, 6.2, 12.24], [4.01, 4.14, 12.26], [1.97, 4.13, 12.26], [2.02, 2.08, 12.15], [8.19, 2.02, 12.16], [8.24, -0.05, 11.76], [6.21, -0.01, 12.17], [3.9, 8.24, 11.91], [1.86, 8.2, 12.2], [1.91, 6.16, 12.24], [8.04, 6.13, 12.26], [6.06, 4.1, 14.36], [4.01, 4.12, 14.38], [4.06, 2.04, 14.3], [2.02, 2.05, 14.32], [2.05, -0.02, 14.28], [8.21, -0.01, 14.29], [5.96, 8.24, 14.29], [3.92, 8.24, 14.27], [3.97, 6.2, 14.35], [1.92, 6.17, 14.36], [1.97, 4.12, 14.36], [8.11, 4.1, 14.36], [8.17, 2.03, 14.3], [6.12, 2.05, 14.3], [6.18, -0.01, 14.29], [4.11, -0.0, 14.26], [1.87, 8.24, 14.32], [8.01, 8.23, 14.32], [8.05, 6.17, 14.36], [6.01, 6.17, 14.36], [4.0, 4.11, 16.53], [1.96, 4.12, 16.53], [2.0, 2.05, 16.51], [8.15, 2.05, 16.49], [8.2, -0.0, 16.49], [6.15, 0.0, 16.45], [3.9, 8.25, 16.47], [1.86, 8.24, 16.49], [1.9, 6.19, 16.5], [8.05, 6.18, 16.53], [8.11, 4.11, 16.51], [6.06, 4.12, 16.5], [6.12, 2.05, 16.45], [4.05, 2.06, 16.46], [4.1, 0.0, 16.43], [2.05, 0.0, 16.45], [8.02, 8.24, 16.5], [5.96, 8.24, 16.45], [6.01, 6.18, 16.53], [3.96, 6.18, 16.5], [0.99, -1.2, 9.93]]}, "run_times": ["search for forms and paths on the learned potential PET-MAD, 15 runs (128 to 151 atoms): 2 to 912 s each on 8 vCPUs (AMD EPYC, Intel Xeon).", "search for forms and paths on the learned potential PET-MAD (151 atoms): 1,834 s on 16 vCPUs (AMD EPYC).", "force constants on the learned potential PET-MAD, from which DFT's optimiser starts, 9 runs (150 to 151 atoms): 33 to 115 s each on 8 vCPUs (AMD EPYC, Intel Xeon).", "r²SCAN relaxations of forms, paths and saddles in the DFT code, 11 runs (150 to 151 atoms): 11 to 111 s each on one H100.", "r²SCAN single point, with a search for lower electronic states, in the DFT code, 12 runs (128 to 151 atoms): 37 to 54 s each on one H100.", "PBEsol stresses of the perfect crystal, for its lattice, in the DFT code (1 atoms): 5 s on 16 vCPUs (AMD EPYC).", "PBEsol single point, with a search for lower electronic states, in the DFT code, 8 runs (128 to 151 atoms): 26 to 45 s each on one H100.", "RPBE stresses of the perfect crystal, for its lattice, in the DFT code (1 atoms): 4 s on 16 vCPUs (AMD EPYC).", "RPBE single point, with a search for lower electronic states, in the DFT code, 8 runs (128 to 151 atoms): 18 to 40 s each on one H100.", "r²SCAN single point, with a search for lower electronic states, in the DFT code (150 atoms): 44 s on one H200.", "PBEsol single point, with a search for lower electronic states, in the DFT code (150 atoms): 24 s on one H200.", "RPBE single point, with a search for lower electronic states, in the DFT code (150 atoms): 27 s on one H200.", "r²SCAN relaxations of forms, paths and saddles in the DFT code, 3 runs (128 to 129 atoms): 599 to 1,264 s each on 8 vCPUs (Intel Xeon).", "r²SCAN single point, with a search for lower electronic states, in the DFT code (128 atoms): 387 s on 16 vCPUs (AMD EPYC).", "PBEsol single point, with a search for lower electronic states, in the DFT code (128 atoms): 217 s on 16 vCPUs (AMD EPYC).", "RPBE single point, with a search for lower electronic states, in the DFT code (128 atoms): 160 s on 16 vCPUs (AMD EPYC)."]}